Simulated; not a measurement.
{"formula": "Hf2Co3Cu4", "space_group": "Fmmm", "property": "orbital make-up of the electronic states", "method": {"name": "r²SCAN, with Löwdin's projections of the states", "program": "our DFT code", "known_error": "In our tests on 61 crystals, our DFT code and VASP agreed within 0.05 eV on a centre and 1 point on a share nine times in ten, but another choice of orbitals often changes a share by 10 to 60% of itself, and typically moves a centre by 0.1 eV, or by 0.3 for an early metal's d and 0.7 for a metal's p."}, "notes": ["Our DFT code projects the states on free atoms' orbitals, made orthogonal by Löwdin's method, and our own script averages over energy, so counts and shares are approximate.", "A shell's centre is the mean energy of the middle 80% of its filled states, over all its element's atoms, and its marks are the means around their 10% and 90% points. Its count includes its share of the bonds, so a formally empty shell has one too.", "Energies are from the Fermi level, and states are counted down to −12 eV, or −17 for Hf 5d. A shell may have gaps between its marks, so its centre is a mean and needn't be a level. Weight in a distant band can pull a mark far out, and the centre too.", "Densities of states are of both spins, and are converged to about 5%, except beside narrow peaks and in dips. Those at the Fermi level are averaged over about 0.1 eV, so beside a steep edge they take in its tail.", "The rest of the states lies in shells that aren't named, such as most elements' outer s, or in no orbital, as between the atoms. Most metals' empty p shells aren't projected on, so their neighbours' counts and shares take in part of that weight.", "These states are calculated without spin–orbit coupling, which would split Hf 5d.", "The remaining notes are on the crystal's structure and ground state.", "r²SCAN can give a metal moments that are too large, or that the real one lacks, and can choose the wrong order."], "structure": {"cell": {"a": 4.651, "b": 8.194, "c": 12.466}, "sites": [["Hf", "8i", 0, 0, 0.3754], ["Co", "4a", 0, 0, 0], ["Co", "8e", 0.25, 0.25, 0], ["Cu", "16m", 0, 0.1615, 0.1745]], "relaxed_in": "r²SCAN", "starting_structure": "a guess, made by putting other elements into another crystal's structure, and relaxing or resizing it with learned potentials"}, "values": {"filled_shells": {"Hf 5d": {"electrons_per_atom": 3.3, "centre_eV": -2.82, "lower_mark_eV": -5.4, "upper_mark_eV": -0.5}, "Co 3d": {"electrons_per_atom": 7.8, "centre_eV": -2.66, "lower_mark_eV": -4.6, "upper_mark_eV": -1.0}, "Cu 3d": {"electrons_per_atom": 9.7, "centre_eV": -3.45, "lower_mark_eV": -4.6, "upper_mark_eV": -2.2}}, "states_at_the_fermi_level_per_eV_per_atom": 0.53, "mean_states_per_eV_per_atom_in_ranges_from_the_fermi_level": {"−1.5 to 0 eV": 0.67, "−0.3 to 0 eV": 0.47, "0 to 0.3 eV": 0.51, "0 to 1.5 eV": 0.62}, "shares_at_the_fermi_level_percent": {"Co 3d": 40, "Hf 5d": 28, "Cu 3d": 8, "the rest": 24}, "states_at_the_fermi_level_per_eV_per_atom_of_its_element": {"Hf 5d": 0.67, "Co 3d": 0.64, "Cu 3d": 0.097}}, "ground_state": {"method": "r²SCAN", "program": "our DFT code", "energy_above_hull_meV_per_atom": 0, "magnetic_order": "ferromagnetic"}, "notes_on_the_results": {"notes": ["Within 1.5 eV of the Fermi level the density of states, per eV and atom and averaged over about 0.1 eV, is highest (1.09) at the lower end of that range. Within 1.5 eV of the Fermi level it is lowest (0.44) at −0.20 eV."]}, "run_times": {"this_property": ["Our DFT code, r²SCAN single point with density of states (9 atoms, 9×9×9 k-mesh, 17×17×17 k-mesh for the density of states, spin-polarised): 1.9 min on 16 vCPUs (AMD EPYC)."]}}